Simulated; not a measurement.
{"formula": "FrFeS2", "space_group": "C2/c", "property": "Bader charges", "method": {"name": "r²SCAN+rVV10, with Bader's analysis of the density", "program": "our DFT code", "known_error": "In our tests on over 100 crystals, our DFT code's and VASP's mean charges of an element differed by 0.01 e in the median, and by about 0.3 e at most, in perchlorates, where our DFT code's match a calculation with all the electrons."}, "notes": ["A Bader charge is not an oxidation state: in a salt it's usually smaller, and in an alloy it also counts how the atoms share the space.", "Our own script averages the atoms' charges, and gives any maximum of the density on a bond between two like atoms of a non-metal or metalloid to those atoms.", "The values leave out spin–orbit coupling.", "The remaining notes are on the crystal's structure and ground state.", "Nearly all the compounds of Fr from which the hull is built are copies of like elements' compounds, so a missing competing phase is likelier than usual.", "Without a U, the gap in r²SCAN+rVV10 of a compound with moments on an open d shell can be several times too narrow.", "r²SCAN+rVV10 can choose the wrong magnetic order, or give one to a crystal that really has none."], "values": {"mean_charges_e": {"Fr": 0.84, "Fe": 1.12, "S": -0.98}, "mean_basin_volumes_Å3": {"Fr": 41.9, "Fe": 11.5, "S": 33.1}}, "structure": {"cell": {"a": 7.545, "b": 12.352, "c": 5.511, "beta": 111.13}, "sites": [["Fr", "4e", 0, 0.147, 0.25], ["Fe", "4e", 0, 0.5013, 0.25], ["S", "8f", 0.1781, 0.4002, 0.0901]], "relaxed_in": "r²SCAN+rVV10", "starting_structure": "a guess, made by putting other elements into another crystal's structure, with its cell estimated from like compounds, by learned potentials and a fit to DFT's volumes"}, "ground_state": {"method": "r²SCAN+rVV10", "program": "our DFT code", "energy_above_hull_meV_per_atom": 0, "magnetic_order": "antiferromagnetic"}, "run_times": {"this_property": ["Our DFT code, r²SCAN+rVV10 single point with Bader charges (8 atoms, 175 k-points, spin-polarised): 42 s on 16 vCPUs (Intel Xeon)."]}}